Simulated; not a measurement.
{"material": "Pnma Sr₂Ge(010) on Imm2 SrSi₆N₈(010)", "family": "junctions of semiconductors and insulators", "design": {"substrate": "SrSi6N8", "film": "Sr2Ge", "fit": 1}, "method": "One abrupt interface between two stoichiometric slabs in vacuum, at 0 K, with the film strained to the substrate. Indices are on the axes of each space group's standard setting. Each crystal was relaxed beforehand in r²SCAN+rVV10 in VASP. The learned potential PET-MAD ranked its faces and endings, and with D3 chose the arrangement, and but for magnetic metals and some other magnets set the film's thinning and inner displacements and each slab's far face, which DFT holds as they are. r²SCAN+rVV10 in our DFT code (PAW, 480 eV, dipole correction) relaxed up to 6 Å on each side of the interface, and the same atoms of each slab alone, for up to three pairs of endings. The values are those of the pair with the highest work of separation less the cost of its two cuts, which is the potential's less what the bare slabs gain in DFT. Band edges are those of the unstrained bulk crystals in HSE06, plus any spin–orbit shift from r²SCAN in VASP, lined up by the atoms' potentials in each slab's middle, and followed to the interface along any field there.", "check_against_measurements": {"summary": "The valence offsets were compared with published measurements on 103 pairs, whatever face was measured, and the conduction offsets on 40, many of them derived from measured gaps. They were 0.91 and 0.93 eV off (root mean square). Half of the valence offsets were within 0.38 eV, but 19 missed by over 1 eV, and the worst by 3.9 eV. Sorted afterwards, those with a face that is said to be made neutral by a partly filled plane, or with a warning of a field, did no better than predicting no change, and those with a gap of over 6 eV were about 1.2 eV off. The work and the dipole are unchecked. About a fifth of the library was added after this comparison: most of its magnets, ordered alloys and semimetals, every crystal of over 24 atoms, and those with Pr, Nd or a noble gas.", "properties": {"valence offset": {"bar": "missed, with a mean error in a change of 0.92 eV, against a bar of 0.35 and 1.76 for predicting no change", "least_change_taken_as_resolved": "0.95 eV"}, "conduction offset": {"bar": "missed, with a mean error in a change of 0.70 eV, against a bar of 0.35 and 1.42 for predicting no change", "least_change_taken_as_resolved": "0.95 eV"}}}, "known_limit": "Our DFT code often warns that a k-mesh, which is shifted off Γ, lacks the crystal's symmetry. For 107 bulk crystals with that warning, the HSE06 gaps were within 0.1 eV of VASP's. Its effect on the slabs is untested.", "warnings": ["Nothing tests how far the two crystals would react in time, or whether this interface could be grown. Other faces, endings or oxygen contents can give very different values."], "substrate": {"formula": "SrSi6N8", "space_group": "Imm2", "lattice_lengths_A": [7.863, 9.268, 4.807], "face": "(010)", "cells_in_the_ending": 1, "outer_planes_before_relaxing": "N₃, Si₂ at 0.3 Å, Si at 0.7 Å, SrN₂ at 1.8 Å", "on_the_relaxed_bare_face": "each element's outermost atom lies at a depth of 0.0 Å for N, 0.5 Å for Si and 1.6 Å for Sr", "hse06_gap_eV": 4.44, "r2scan_rvv10_gap_without_spin_orbit_coupling_eV": 3.67, "spin_orbit_coupling_included": true, "bare_ionisation_energy_eV": 6.8, "bare_electron_affinity_eV": 2.36}, "film": {"formula": "Sr2Ge", "space_group": "Pnma", "lattice_lengths_A": [8.11, 5.14, 9.569], "face": "(010)", "cells_in_the_ending": 1, "outer_planes_before_relaxing": "Sr₄Ge₂, Sr₄Ge₂ at 2.6 Å", "on_the_relaxed_bare_face": "each element's outermost atom lies at a depth of 0.0 Å for Sr and 0.6 Å for Ge", "note": "The lattice lengths are the unstrained crystal's, and the bare levels the strained film's.", "hse06_gap_eV": 0.78, "r2scan_rvv10_gap_without_spin_orbit_coupling_eV": 0.64, "spin_orbit_coupling_included": true, "bare_ionisation_energy_eV": 3.07, "bare_electron_affinity_eV": 2.28}, "fit": "1 cell of Sr₂Ge(010) on 2 of SrSi₆N₈(010), with [100] along [100], in 75.6 Å² and 174 atoms; the film is strained by +0.5% and −3.0% in the plane and +0.8% along its normal", "values": {"valence_offset_eV": 1.83, "conduction_offset_eV": -1.82, "work_of_separation_J_per_m2": 1.57, "shortest_distance_across_A": 2.03, "interface_dipole_eV": -1.9, "alignment": "straddling (type I), with the lower conduction edge in Sr₂Ge and the higher valence edge in Sr₂Ge"}, "standard_errors": {}, "definitions": {"valence_offset_eV": "The film's valence edge less the substrate's.", "conduction_offset_eV": "The film's conduction edge less the substrate's.", "work_of_separation_J_per_m2": "The energy to part the interface into two relaxed slabs, with the film still strained.", "shortest_distance_across_A": "The shortest distance between an atom of the substrate and one of the film.", "interface_dipole_eV": "How far joining raises the film's levels against the substrate's, from where a common vacuum level puts them."}, "search": ["the learned potential PET-MAD, with D3's dispersion, relaxed 32 placings, and has a work of separation of 1.55 J/m² for this one", "SrSi₆N₈ ends, before relaxing and in one cell of its face, in N₃, Si₂ at 0.3 Å, Si at 0.7 Å, SrN₂ at 1.8 Å", "Sr₂Ge ends, before relaxing and in one cell of its face, in Sr₄Ge₂, Sr₄Ge₂ at 2.6 Å"], "other_endings": [], "bonding": "shortest distance across 2.03 Å (Ge–N, the film's atom first); contacts within 1.17 times their covalent radii and 0.7 Å of both atoms' shortest: Ge–N 1.3 per nm² at 2.03 Å, Sr–N 7.9 per nm² at 2.45–2.78 Å, Ge–Si 1.3 per nm² at 2.51 Å, Sr–Si 6.6 per nm² at 2.97–3.33 Å", "structure": {"cell_A": [[0.0, 7.863, 0.0], [-9.613, 0.0, 0.0], [0.0, 0.0, 53.76]], "symbols": "N N N Si Si Si Sr N N Si Si Si N N N N N N Si Si Si Sr N N Si Si Si N N N N N N Si Si Si Sr N N Si Si Si N N N N N N Si Si Si Sr N N Si Si Si N N N N N N Si Si Si Sr N N Si Si Si N N N N N N Si Si Si Sr N N Si Si Si N N N N N N Si Si Si Sr N N Si Si Si N N N N N N Si Si Si Sr N N Si Si Si N N N Sr Sr Sr Sr Ge Ge Sr Sr Sr Sr Ge Ge Sr Sr Sr Sr Ge Ge Sr Sr Sr Sr Ge Ge Sr Sr Sr Sr Ge Ge Sr Sr Sr Sr Ge Ge Sr Sr Sr Sr Ge Ge Sr Sr Sr Sr Ge Ge Sr Sr Sr Sr Ge Ge", "substrate_atoms": 120, "positions_from_the_learned_potential_A": [[-1.86, 1.52, 6.56], [-1.87, 6.35, 6.56], [-4.24, 0.0, 6.64], [-0.32, 1.42, 7.06], [-0.32, 6.45, 7.06], [-2.54, 0.0, 7.03], [-2.38, 3.94, 8.19], [-4.53, 5.53, 8.29], [-4.53, 2.34, 8.29], [-2.5, 0.0, 9.44], [-0.06, 6.26, 9.8], [-0.06, 1.61, 9.8], [-4.17, 0.0, 9.97], [-1.76, 6.43, 10.11], [-1.76, 1.43, 10.11], [-4.16, 5.36, 11.09], [-4.16, 2.5, 11.09], [-1.75, 3.93, 11.22], [-2.45, 5.53, 11.43], [-2.45, 2.34, 11.43], [-0.09, 3.93, 11.74], [-0.0, 0.0, 12.92], [-2.14, 1.64, 12.92], [-2.14, 6.23, 12.92], [-0.09, 3.93, 14.1], [-2.46, 2.33, 14.41], [-2.46, 5.53, 14.41], [-1.75, 3.93, 14.62], [-4.16, 2.5, 14.75], [-4.16, 5.36, 14.75], [-1.76, 1.43, 15.72], [-1.76, 6.43, 15.72], [-4.16, 0.0, 15.85], [-0.05, 1.6, 16.07], [-0.05, 6.26, 16.07], [-2.49, 0.0, 16.37], [-2.4, 3.93, 17.55], [-4.54, 5.57, 17.55], [-4.54, 2.29, 17.55], [-2.49, 0.0, 18.73], [-0.07, 6.25, 19.02], [-0.04, 1.6, 19.04], [-4.16, 0.01, 19.26], [-1.76, 6.44, 19.4], [-1.74, 1.42, 19.41], [-4.16, 5.4, 20.38], [-4.17, 2.54, 20.33], [-1.77, 3.93, 20.54], [-2.45, 5.55, 20.74], [-2.49, 2.34, 20.66], [-0.09, 3.92, 21.04], [-9.58, 7.71, 21.93], [-2.32, 1.61, 22.2], [-2.05, 6.28, 22.2], [-0.06, 4.0, 23.39], [-2.74, 2.64, 23.39], [-2.5, 5.74, 23.75], [-1.79, 3.97, 23.84], [-4.2, 2.78, 24.23], [-4.2, 5.64, 23.82], [-6.67, 1.52, 6.56], [-6.67, 6.35, 6.56], [-9.05, 0.0, 6.64], [-5.12, 1.42, 7.06], [-5.12, 6.45, 7.06], [-7.34, 0.0, 7.03], [-7.19, 3.94, 8.19], [-9.33, 5.53, 8.29], [-9.33, 2.34, 8.29], [-7.3, 0.0, 9.44], [-4.86, 6.26, 9.8], [-4.87, 1.61, 9.8], [-8.97, 0.0, 9.97], [-6.57, 6.43, 10.11], [-6.57, 1.43, 10.11], [-8.96, 5.36, 11.09], [-8.96, 2.5, 11.09], [-6.56, 3.93, 11.22], [-7.26, 5.53, 11.43], [-7.26, 2.34, 11.43], [-4.9, 3.93, 11.74], [-4.81, 0.0, 12.92], [-6.94, 1.64, 12.92], [-6.94, 6.23, 12.92], [-4.9, 3.93, 14.1], [-7.26, 2.33, 14.41], [-7.26, 5.53, 14.41], [-6.56, 3.93, 14.62], [-8.97, 2.5, 14.75], [-8.97, 5.36, 14.75], [-6.56, 1.43, 15.72], [-6.56, 6.43, 15.72], [-8.96, 0.0, 15.85], [-4.86, 1.6, 16.07], [-4.86, 6.26, 16.07], [-7.3, 0.0, 16.37], [-7.21, 3.93, 17.55], [-9.35, 5.57, 17.55], [-9.35, 2.29, 17.55], [-7.3, 0.0, 18.73], [-4.86, 6.27, 19.02], [-4.88, 1.6, 19.03], [-8.97, 7.85, 19.25], [-6.57, 6.4, 19.31], [-6.56, 1.4, 19.46], [-8.99, 5.34, 20.34], [-8.97, 2.47, 20.39], [-6.57, 3.95, 20.5], [-7.28, 5.55, 20.64], [-7.26, 2.35, 20.76], [-4.91, 3.96, 21.0], [-4.87, 7.82, 22.02], [-6.9, 1.75, 22.3], [-7.03, 6.43, 22.04], [-4.93, 4.2, 23.37], [-7.25, 2.57, 23.73], [-7.41, 5.79, 23.56], [-6.59, 4.21, 23.84], [-8.9, 2.66, 24.23], [-9.06, 5.53, 23.91], [-9.2, 0.44, 46.45], [-7.9, 4.37, 46.44], [-4.97, 7.51, 47.2], [-2.52, 3.59, 47.2], [-2.14, 6.59, 46.59], [-5.35, 2.65, 46.58], [-3.03, 0.84, 44.22], [-4.46, 4.77, 44.2], [-6.86, 1.81, 44.07], [-0.64, 5.74, 44.07], [-0.38, 2.62, 44.24], [-7.12, 6.55, 44.23], [-9.25, 0.53, 41.55], [-7.86, 4.47, 41.55], [-5.39, 7.31, 41.55], [-2.1, 3.36, 41.55], [-2.3, 6.55, 41.54], [-5.19, 2.63, 41.55], [-3.04, 0.78, 38.96], [-4.43, 4.71, 38.95], [-6.9, 1.87, 38.96], [-0.58, 5.81, 38.96], [-0.37, 2.63, 38.96], [-7.1, 6.55, 38.96], [-9.25, 0.53, 36.37], [-7.86, 4.47, 36.36], [-5.39, 7.31, 36.36], [-2.1, 3.36, 36.36], [-2.3, 6.55, 36.36], [-5.19, 2.63, 36.36], [-3.04, 0.78, 33.77], [-4.43, 4.71, 33.77], [-6.9, 1.87, 33.77], [-0.58, 5.81, 33.77], [-0.37, 2.63, 33.77], [-7.1, 6.55, 33.77], [-9.25, 0.53, 31.18], [-7.86, 4.47, 31.18], [-5.39, 7.31, 31.18], [-2.1, 3.36, 31.18], [-2.3, 6.55, 31.18], [-5.19, 2.63, 31.18], [-3.02, 0.68, 28.52], [-4.45, 4.76, 28.93], [-6.86, 1.81, 28.52], [-0.5, 5.9, 28.64], [-0.35, 2.63, 28.58], [-7.0, 6.51, 28.56], [-9.03, 0.53, 25.66], [-8.13, 4.41, 26.11], [-5.17, 6.74, 25.76], [-2.44, 3.54, 26.23], [-2.02, 6.74, 26.05], [-5.46, 2.04, 25.63]], "relaxed_positions_A": [[-1.86, 1.52, 6.56], [-1.87, 6.35, 6.56], [-4.24, 0.0, 6.64], [-0.32, 1.42, 7.06], [-0.32, 6.45, 7.06], [-2.54, 0.0, 7.03], [-2.38, 3.94, 8.19], [-4.53, 5.53, 8.29], [-4.53, 2.34, 8.29], [-2.5, 0.0, 9.44], [-0.06, 6.26, 9.8], [-0.06, 1.61, 9.8], [-4.17, 0.0, 9.97], [-1.76, 6.43, 10.11], [-1.76, 1.43, 10.11], [-4.16, 5.36, 11.09], [-4.16, 2.5, 11.09], [-1.75, 3.93, 11.22], [-2.45, 5.53, 11.43], [-2.45, 2.34, 11.43], [-0.09, 3.93, 11.74], [-0.0, 0.0, 12.92], [-2.14, 1.64, 12.92], [-2.14, 6.23, 12.92], [-0.09, 3.93, 14.1], [-2.46, 2.33, 14.41], [-2.46, 5.53, 14.41], [-1.75, 3.93, 14.62], [-4.16, 2.5, 14.75], [-4.16, 5.36, 14.75], [-1.76, 1.43, 15.72], [-1.76, 6.43, 15.72], [-4.16, 0.0, 15.85], [-0.05, 1.6, 16.07], [-0.05, 6.26, 16.07], [-2.49, 0.0, 16.37], [-2.4, 3.93, 17.55], [-4.54, 5.57, 17.55], [-4.54, 2.29, 17.55], [-2.49, 0.0, 18.73], [-0.06, 6.25, 19.03], [-0.04, 1.6, 19.05], [-4.16, 0.01, 19.25], [-1.76, 6.44, 19.41], [-1.75, 1.43, 19.39], [-4.16, 5.4, 20.38], [-4.17, 2.54, 20.32], [-1.76, 3.93, 20.53], [-2.45, 5.56, 20.76], [-2.49, 2.35, 20.66], [-0.09, 3.92, 21.05], [-9.6, 7.72, 21.99], [-2.3, 1.61, 22.19], [-2.05, 6.28, 22.22], [-0.03, 4.02, 23.41], [-2.74, 2.65, 23.37], [-2.47, 5.74, 23.79], [-1.77, 3.97, 23.83], [-4.19, 2.76, 24.22], [-4.18, 5.64, 23.9], [-6.67, 1.52, 6.56], [-6.67, 6.35, 6.56], [-9.05, 0.0, 6.64], [-5.12, 1.42, 7.06], [-5.12, 6.45, 7.06], [-7.34, 0.0, 7.03], [-7.19, 3.94, 8.19], [-9.33, 5.53, 8.29], [-9.33, 2.34, 8.29], [-7.3, 0.0, 9.44], [-4.86, 6.26, 9.8], [-4.87, 1.61, 9.8], [-8.97, 0.0, 9.97], [-6.57, 6.43, 10.11], [-6.57, 1.43, 10.11], [-8.96, 5.36, 11.09], [-8.96, 2.5, 11.09], [-6.56, 3.93, 11.22], [-7.26, 5.53, 11.43], [-7.26, 2.34, 11.43], [-4.9, 3.93, 11.74], [-4.81, 0.0, 12.92], [-6.94, 1.64, 12.92], [-6.94, 6.23, 12.92], [-4.9, 3.93, 14.1], [-7.26, 2.33, 14.41], [-7.26, 5.53, 14.41], [-6.56, 3.93, 14.62], [-8.97, 2.5, 14.75], [-8.97, 5.36, 14.75], [-6.56, 1.43, 15.72], [-6.56, 6.43, 15.72], [-8.96, 0.0, 15.85], [-4.86, 1.6, 16.07], [-4.86, 6.26, 16.07], [-7.3, 0.0, 16.37], [-7.21, 3.93, 17.55], [-9.35, 5.57, 17.55], [-9.35, 2.29, 17.55], [-7.3, 0.0, 18.73], [-4.86, 6.26, 19.04], [-4.87, 1.61, 19.04], [-8.97, 7.85, 19.25], [-6.57, 6.4, 19.31], [-6.56, 1.41, 19.45], [-8.98, 5.34, 20.33], [-8.96, 2.47, 20.39], [-6.56, 3.95, 20.5], [-7.28, 5.55, 20.66], [-7.25, 2.35, 20.77], [-4.9, 3.96, 21.03], [-4.88, 7.82, 22.13], [-6.89, 1.75, 22.3], [-7.02, 6.42, 22.06], [-4.91, 4.21, 23.41], [-7.24, 2.59, 23.73], [-7.36, 5.89, 23.65], [-6.58, 4.21, 23.81], [-8.89, 2.66, 24.23], [-9.03, 5.53, 23.93], [-9.2, 0.48, 46.49], [-7.9, 4.41, 46.49], [-4.97, 7.55, 47.24], [-2.52, 3.63, 47.25], [-2.13, 6.63, 46.63], [-5.35, 2.69, 46.62], [-3.03, 0.88, 44.26], [-4.46, 4.81, 44.25], [-6.86, 1.85, 44.11], [-0.63, 5.78, 44.12], [-0.37, 2.66, 44.29], [-7.12, 6.59, 44.28], [-9.25, 0.57, 41.59], [-7.86, 4.51, 41.59], [-5.38, 7.35, 41.59], [-2.09, 3.4, 41.59], [-2.3, 6.59, 41.59], [-5.18, 2.67, 41.59], [-3.04, 0.82, 39.0], [-4.43, 4.75, 39.0], [-6.9, 1.91, 39.0], [-0.58, 5.85, 39.0], [-0.37, 2.67, 39.0], [-7.1, 6.59, 39.0], [-9.25, 0.57, 36.41], [-7.86, 4.51, 36.41], [-5.38, 7.35, 36.41], [-2.09, 3.4, 36.41], [-2.3, 6.59, 36.41], [-5.18, 2.67, 36.41], [-3.04, 0.82, 33.82], [-4.43, 4.75, 33.82], [-6.9, 1.91, 33.82], [-0.58, 5.85, 33.82], [-0.37, 2.67, 33.82], [-7.1, 6.59, 33.82], [-9.25, 0.57, 31.23], [-7.86, 4.51, 31.22], [-5.38, 7.35, 31.22], [-2.09, 3.4, 31.22], [-2.3, 6.59, 31.22], [-5.18, 2.67, 31.22], [-2.97, 0.7, 28.49], [-4.45, 4.8, 28.98], [-6.84, 1.87, 28.53], [-0.48, 5.92, 28.65], [-0.35, 2.67, 28.63], [-7.01, 6.58, 28.63], [-8.89, 0.39, 25.61], [-8.11, 4.42, 26.13], [-5.14, 6.75, 25.85], [-2.42, 3.55, 26.22], [-1.92, 6.67, 26.05], [-5.4, 2.05, 25.69]], "largest_force_eV_per_A": 0.049}, "run_times": ["structure search with the learned potential PET-MAD and D3 (174 atoms): 845 s on 16 vCPUs (AMD EPYC).", "r²SCAN+rVV10 potentials and edges of a bulk crystal in our DFT code, 2 runs (12 to 15 atoms): 7 to 15 s each on 16 vCPUs (AMD EPYC, Intel Xeon).", "HSE06 band edges of a bulk crystal in our DFT code, 2 runs (12 to 15 atoms): 12 to 15 s each on 16 vCPUs (AMD EPYC, Intel Xeon).", "r²SCAN+rVV10 relaxation of a slab in our DFT code, 3 runs (54 to 174 atoms): 61 to 1,572 s each on 16 vCPUs (Intel Xeon).", "r²SCAN+rVV10 single point of a slab in our DFT code, 3 runs (54 to 174 atoms): 50 to 407 s each on 16 vCPUs (Intel Xeon)."]}